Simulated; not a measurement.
{"property": "segregation of a dopant, solute or vacancy to a planar fault", "host": "Al3Sc", "host_structure": "L1₂", "fault": "antiphase boundary on (1 1 1), with a shift of 1/2[1 -1 0]", "guest": "Mg on a site of Al", "series": ["Guests on sites of Al at the antiphase boundary on (1 1 1), with a shift of 1/2[1 -1 0] in L1₂ Al3Sc"], "definition": "A segregation energy is that of the cell with the guest at a site, less that with it at the reference, 10.6 Å from the fault's middle. A negative one means that the fault binds the guest.", "method": "r²SCAN in VASP 6.6.1, with plane waves and PAW, in a fixed periodic cell of 120 sites, in which the faults lie 24 Å apart and the guest 10.0 Å from its images. The learned potential PET-MAD, which knows no charge, relaxed 15 starts, with the guest or its neighbours pushed off each site. r²SCAN relaxed every atom, from each ideal site, with no shake to break a start's symmetry. It took the PAW files Sc_sv, Al and Mg, and our own optimiser moved the atoms. Any Bader charges are critic2's, on VASP's grid, and any moments are within the PAW spheres. The plane waves had a cutoff of 350 eV, with Gaussian smearing of 0.2 eV, and energies are taken to zero width. It was relaxed on 3×3×1 k-points, and its energy is on 7×7×2. Each final structure was run with and without spin, on the coarser mesh, and the lower state kept. PBEsol and RPBE repeated the main sites as single points on r²SCAN's structures, at 350 and 350 eV. The structures were scaled by 0.997 for PBEsol and 1.012 for RPBE, which brings the pure host to that functional's own volume. There is no spin–orbit coupling, and no vibration or temperature. Neighbours are listed out to 3.52 Å, or to 1.22 times the nearest one's distance if that is more. The clean fault's and the perfect crystal's values are from smaller cells, with their own meshes and cutoffs.", "known_errors": "These segregation energies haven't been checked against measurements. Wider or longer cells, or denser k-meshes, moved the energies of ten substitutional solutes in nonmagnetic elemental metals by 0.005 eV (5%) on average, and at most by 0.02. Larger cells weren't tried in compounds. A search with three times the starts and no symmetry changed one of 13 cases drawn at random, none of them an interstitial, by over 0.01 eV. That was Ni in TiN, by 0.06, which can leave its site in several directions. A metal's expansion is an estimate, corrected by the finer mesh's stress and a guessed stiffness, and can differ by 0.05 Å from its relaxed structure's. Any checks and tests that are quoted were made in another program, our DFT code, on like cells. On six nonmagnetic solutes in metals, the two programs' segregation energies differed on average by 0.005 eV (6%) in r²SCAN, and 0.006 (9%) in PBEsol and RPBE.", "segregation_energy_on_the_site_nearest_the_fault's_middle_eV": {"r2SCAN": 0.093, "PBEsol": 0.085, "RPBE": 0.079}, "agreement": "The methods agree on the sign. They span 0.014, or 16% of their mean size.", "lowest_site_near_the_fault": {"height_ang": -1.1, "segregation_energy_eV": {"r2SCAN": -0.292, "PBEsol": -0.256, "RPBE": -0.238}}, "sites": [{"height_ang": -1.05, "segregation_energy_eV": {"r2SCAN": 0.093, "PBEsol": 0.085, "RPBE": 0.079}, "r2SCAN": {"without_the_guest": {"neighbours_ang": "1 Al at 2.795, 2 Al at 2.882, 1 Sc at 2.892, 2 Al at 2.897, 1 Sc at 2.900, 1 Al at 2.917, 1 Al at 2.965, 1 Sc at 2.984, 1 Al at 2.989, 1 Sc at 3.034"}, "neighbours_ang": "1 Al at 2.852, 2 Al at 2.911, 1 Al at 2.921, 2 Al at 2.931, 1 Sc at 2.933, 1 Sc at 2.942, 1 Al at 2.972, 1 Al at 2.981, 1 Sc at 3.012, 1 Sc at 3.077", "move_off_the_site_ang": 0.02, "bader_charge_e": 1.4, "segregation_on_the_coarser_mesh_eV": 0.101}}, {"height_ang": -1.1, "segregation_energy_eV": {"r2SCAN": -0.292, "PBEsol": -0.256, "RPBE": -0.238}, "r2SCAN": {"without_the_guest": {"neighbours_ang": "1 Al at 2.862, 2 Al at 2.881, 2 Sc at 2.893, 2 Al at 2.898, 2 Al at 2.917, 1 Sc at 2.929, 2 Al at 2.946"}, "neighbours_ang": "1 Al at 2.846, 2 Al at 2.895, 4 Al at 2.921, 2 Sc at 2.955, 1 Sc at 3.014, 2 Al at 3.016", "move_off_the_site_ang": 0.08, "bader_charge_e": 1.4, "segregation_on_the_coarser_mesh_eV": -0.284}}, {"height_ang": -3.53, "segregation_energy_eV": {"r2SCAN": 0.09}, "r2SCAN": {"without_the_guest": {"neighbours_ang": "1 Sc at 2.831, 1 Al at 2.870, 1 Al at 2.880, 3 Sc at 2.888, 2 Al at 2.897, 1 Al at 2.904, 1 Al at 2.909, 1 Al at 2.946, 1 Al at 2.965"}, "neighbours_ang": "1 Al at 2.881, 1 Sc at 2.884, 1 Al at 2.889, 2 Al at 2.923, 2 Al at 2.928, 2 Sc at 2.935, 1 Sc at 2.940, 1 Al at 2.958, 1 Al at 2.971", "move_off_the_site_ang": 0.02, "bader_charge_e": 1.4, "segregation_on_the_coarser_mesh_eV": 0.096}}, {"height_ang": -10.62, "role": "the reference", "stands_at_eV": 0.0, "r2SCAN": {"without_the_guest": {"neighbours_ang": "1 Sc at 2.883, 5 Al at 2.890, 3 Sc at 2.890, 3 Al at 2.895"}, "neighbours_ang": "4 Al at 2.902, 3 Al at 2.912, 1 Al at 2.917, 3 Sc at 2.934, 1 Sc at 2.943", "move_off_the_site_ang": 0.0, "bader_charge_e": 1.4}}, {"height_ang": -10.62, "segregation_energy_eV": {"r2SCAN": -0.003}, "r2SCAN": {"without_the_guest": {"neighbours_ang": "1 Sc at 2.883, 4 Al at 2.889, 3 Sc at 2.889, 4 Al at 2.894"}, "neighbours_ang": "4 Al at 2.903, 4 Al at 2.914, 3 Sc at 2.934, 1 Sc at 2.942", "move_off_the_site_ang": 0.0, "bader_charge_e": 1.4, "segregation_on_the_coarser_mesh_eV": -0.012}}], "relaxation_volume_at_the_reference_from_the_cell's_pressure_r2SCAN_ang3": 5.6, "clean_fault_r2SCAN": {"energy_mJ_per_m2": 604, "expansion_along_the_normal_ang": 0.19, "volume_for_each_site_ang3": 17.21}, "perfect_crystal_r2SCAN": {"space_group": "Pm-3m (221)", "unstrained_cell_to_which_the_indices_refer": {"a_ang": 4.086, "b_ang": 4.086, "c_ang": 4.086, "alpha": 90.0, "beta": 90.0, "gamma": 90.0}, "bulk_modulus_at_fixed_shape_and_sites_GPa": 94}, "structures_r2SCAN": {"about": "The atoms are those nearest the guest, in Å from it, with z along the fault's normal.", "cell_ang": [[8.668, -5.004, 0.0], [0.0, 10.009, 0.0], [-1.323, -0.764, 23.809]], "at_a_height_of_-1.05_ang": ["Mg 0.000 0.000 0.000", "Al -1.403 -0.791 2.354", "Al 2.910 0.005 -0.017", "Al -1.444 2.529 0.019", "Al -2.921 -0.013 -0.036", "Al 1.453 -2.544 0.020", "Al 1.517 -0.785 2.381", "Sc 1.458 2.537 -0.190", "Sc -1.471 -2.541 -0.178", "Al 1.420 0.827 -2.476", "Al -0.015 -1.675 -2.466", "Sc -1.485 0.837 -2.484", "Sc 0.058 1.734 2.542", "Al 0.060 -3.281 2.316", "Al -2.823 1.716 2.319", "Al 2.937 1.713 2.318", "Al 2.852 -1.674 -2.462", "Al -0.032 3.326 -2.464", "Al -2.914 -1.674 -2.459", "Al -4.267 -0.789 2.378", "Al -0.016 4.995 -0.049", "Sc 4.327 -2.502 -0.190", "Sc -2.835 -3.294 2.526", "Sc 4.314 0.826 -2.454", "Al -1.376 4.233 2.367", "Al 2.883 3.334 -2.473", "Sc 1.424 -4.188 -2.463", "Al -2.903 3.336 -2.468", "Sc 0.084 -1.617 4.802", "Al -1.374 0.881 4.808"], "at_the_reference": ["Mg 0.000 0.000 0.000", "Al 1.448 -2.514 0.010", "Al 2.902 0.003 0.010", "Al -2.902 -0.004 -0.009", "Al -1.448 2.516 -0.009", "Al 1.447 0.846 -2.380", "Al -0.009 -1.677 -2.381", "Al 0.013 1.677 2.382", "Al -1.447 -0.851 2.385", "Sc -1.466 -2.541 -0.002", "Sc 1.468 2.541 -0.002", "Sc 1.467 -0.849 2.396", "Sc -1.467 0.846 -2.407", "Al 0.000 3.330 -2.365", "Al 2.880 1.666 2.371", "Al -2.884 -1.666 -2.366", "Al -0.004 -3.330 2.370", "Al 2.888 -1.668 -2.370", "Al -2.892 1.669 2.375", "Sc -4.333 2.502 -0.002", "Al 0.000 5.004 0.000", "Al -4.333 -2.502 0.000", "Sc -1.444 4.174 2.358", "Sc -4.338 -0.838 2.358", "Al -2.888 -3.338 2.374", "Sc 4.338 0.837 -2.367", "Sc 1.447 -0.834 -4.726", "Sc 1.444 -4.176 -2.367", "Al 2.893 3.339 -2.373", "Al -2.896 3.338 -2.373"]}, "run_times": ["r²SCAN relaxation of the perfect crystal, in VASP (4 atoms): 449 s on 16 vCPUs (AMD EPYC).", "a search of a boundary's structures on the learned potential PET-MAD (40 atoms): 44 s on 16 vCPUs (AMD EPYC).", "r²SCAN relaxation of a fault, with single points of it and of the perfect crystal, in VASP (40 atoms): 6,712 s on 32 vCPUs (AMD EPYC).", "a search of a guest's sites and forms on the learned potential PET-MAD (120 atoms): 39 s on 16 vCPUs (Intel Xeon).", "r²SCAN runs of the wide cell without a guest, in VASP, 2 runs (120 atoms): 6,679 to 8,049 s each on 32 vCPUs (AMD EPYC).", "r²SCAN relaxation and single point of a guest at one site, in VASP, 5 runs (120 atoms): 5,155 to 11,646 s each on 32 vCPUs (AMD EPYC, Intel Xeon).", "PBEsol search for the perfect crystal's volume, in VASP (4 atoms): 79 s on 16 vCPUs (AMD EPYC).", "PBEsol single points on r²SCAN's structures, in VASP, 3 runs (120 atoms): 3,639 to 6,833 s each on 32 vCPUs (AMD EPYC).", "RPBE search for the perfect crystal's volume, in VASP (4 atoms): 104 s on 16 vCPUs (AMD EPYC).", "RPBE single points on r²SCAN's structures, in VASP, 3 runs (120 atoms): 2,231 to 4,618 s each on 32 vCPUs (AMD EPYC)."]}